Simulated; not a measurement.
{"material": "Pnma SrRuO₃(100) on R-3m SrCN₂(01-12)", "family": "metals on semiconductors and insulators", "design": {"substrate": "SrCN2", "film": "SrRuO3", "fit": 1}, "method": "One abrupt interface between two stoichiometric slabs in vacuum, at 0 K, with the film strained to the substrate. Indices are on the axes of each space group's standard setting. Each crystal was relaxed beforehand in r²SCAN+rVV10 in VASP. The learned potential PET-MAD ranked its faces and endings, and with D3 chose the arrangement, and but for magnetic metals and some other magnets set the film's thinning and inner displacements and each slab's far face, which DFT holds as they are. r²SCAN+rVV10 in our DFT code (PAW, 480 eV, dipole correction) relaxed up to 6 Å on each side of the interface, and the same atoms of each slab alone, for up to three pairs of endings. The values are those of the pair with the highest work of separation less the cost of its two cuts, which is the potential's less what the bare slabs gain in DFT. Band edges are those of the unstrained bulk crystals in HSE06, plus any spin–orbit shift from r²SCAN in VASP, lined up by the atoms' potentials in each slab's middle, and followed to the interface along any field there.", "check_against_measurements": {"summary": "The barriers were compared with published measurements on 249 pairs, whatever face was measured and with a pair's two barriers related by its measured gap, and were 0.45 eV off for electrons and 0.53 for holes (root mean square), with the largest misses on wide gaps. Their differences between two substrates under one metal beat predicting none, though for electrons only narrowly without the gaps of over 5 eV, but those between two metals on one substrate didn't: they were 0.44 eV off against 0.38, though 70% of those measured at 0.2 eV or more had the right sign. The works were compared with those of 62 pairs, mostly from liquid drops on ceramics or glass and then raised by 28% (the median by which the solid metals' calculated surface energies exceed their liquids' measured surface tensions), and were 0.76 J/m² too high on average, most of all on nitrides, SiC and diamond, and their differences were worse than predicting none (1.04 against 0.54 J/m²). The dipole is unchecked. Where two metals' barriers were calculated to differ by 0.65 eV or more, the measured difference was typically a third of that, so a ranking of metals is the calculation's, and may not hold in real contacts. The 25 electron barriers that were calculated at 0.6 eV or less, with 1.5 eV or more for holes, were 0.5 eV too low on average. About a fifth of the library was added after this comparison: most of its magnets, ordered alloys and semimetals, every crystal of over 24 atoms, and those with Pr, Nd or a noble gas. Eleven electron barriers with those metals, seven of them Cr's, were then 0.77 eV off, or 0.43 without Cr on BN, which was 2.2 eV too low. Three more were stopped unfinished.", "properties": {"electron barrier": {"bar": "missed, with an error in a change of substrate of 0.63 eV, against a bar of 0.40 and 1.31 for predicting no change", "least_change_taken_as_resolved": "0.65 eV"}, "hole barrier": {"bar": "missed, with an error in a change of substrate of 0.80 eV, against a bar of 0.40 and 1.71 for predicting no change", "least_change_taken_as_resolved": "0.8 eV"}}, "failed": {"a barrier's change between two metals on one substrate": "an error of 0.44 eV, against a bar of 0.40 and 0.38 for predicting no change", "work of separation": "an error in a change of 1.04 J/m², against a bar of 0.45 and 0.54 for predicting no change"}}, "known_limit": "Against measurements of liquid metals on crystals with a gap, this method's works of separation did worse than predicting no change. They are those of ideal, clean faces, and can be many times the measured ones, above all on diamond, SiC and nitrides. Our DFT code often warns that a k-mesh, which is shifted off Γ, lacks the crystal's symmetry. For 107 bulk crystals with that warning, the HSE06 gaps were within 0.1 eV of VASP's. Its effect on the slabs is untested.", "warnings": ["Nothing tests how far the two crystals would react in time, or whether this interface could be grown. Other faces, endings or oxygen contents can give very different values."], "caution": "Some of these results are doubtful; see the notes after them.", "substrate": {"formula": "SrCN2", "space_group": "R-3m", "lattice_lengths_A": [3.952, 3.952, 15.122], "face": "(01-12)", "cells_in_the_ending": 1, "outer_planes_before_relaxing": "N, SrC at 0.5 Å, N at 1.0 Å", "on_the_relaxed_bare_face": "each element's outermost atom lies at a depth of 0.0 Å for N, 0.4 Å for C and 0.4 Å for Sr", "hse06_gap_eV": 4.41, "r2scan_rvv10_gap_without_spin_orbit_coupling_eV": 3.46, "spin_orbit_coupling_included": true, "bare_ionisation_energy_eV": 5.08, "bare_electron_affinity_eV": 0.68}, "film": {"formula": "SrRuO3", "space_group": "Pnma", "lattice_lengths_A": [5.531, 7.848, 5.568], "face": "(100)", "cells_in_the_ending": 1, "outer_planes_before_relaxing": "O₂, Sr₂Ru₂O₂ at 1.2 Å, O₂ at 2.4 Å, O₂ at 2.8 Å", "on_the_relaxed_bare_face": "each element's outermost atom lies at a depth of 0.0 Å for O, 1.0 Å for Sr and 1.0 Å for Ru", "note": "The lattice lengths are the unstrained crystal's, and the bare levels the strained film's.", "bare_work_function_eV": 4.93}, "fit": "1 cell of SrRuO₃(100) on 2 of SrCN₂(01-12), with [001] along [01-1-1], in 43.7 Å² and 98 atoms; the film is strained by +0.7% and −0.6% in the plane and −0.1% along its normal", "values": {"electron_barrier_eV": 2.29, "hole_barrier_eV": 2.12, "work_of_separation_J_per_m2": 1.48, "shortest_distance_across_A": 2.09, "interface_dipole_eV": 1.96}, "standard_errors": {}, "definitions": {"electron_barrier_eV": "The substrate's conduction edge less the Fermi level.", "hole_barrier_eV": "The Fermi level less the substrate's valence edge.", "work_of_separation_J_per_m2": "The energy to part the interface into two relaxed slabs, with the film still strained.", "shortest_distance_across_A": "The shortest distance between an atom of the substrate and one of the film.", "interface_dipole_eV": "How far joining raises the film's levels against the substrate's, from where a common vacuum level puts them."}, "search": ["the learned potential PET-MAD, with D3's dispersion, relaxed 48 placings of 3 pairs of endings, and has a work of separation of 1.95 J/m² for this one", "SrCN₂ ends, before relaxing and in one cell of its face, in N, SrC at 0.5 Å, N at 1.0 Å", "SrRuO₃ ends, before relaxing and in one cell of its face, in O₂, Sr₂Ru₂O₂ at 1.2 Å, O₂ at 2.4 Å, O₂ at 2.8 Å", "in the search, ferromagnetic SrRuO₃ kept its bulk's structure throughout"], "other_endings": ["in the same DFT with SrRuO₃ ending in SrRu₂O₂, O₂ at 1.2 Å, O₂ at 1.6 Å, Sr₂Ru₂O₂ at 2.8 Å (the cut goes through a plane of Sr₂Ru₂O₂, and leaves it partly filled, with SrRu₂O₂), which ranks 0.77 J/m² behind: electron barrier 1.08 eV, hole barrier 3.33 eV, dipole +1.68 eV and work of separation 1.26 J/m², with a bare work function of 3.43 eV for SrRuO₃ and Ru–N nearest across (its joined cell's furthest atom, of Sr, moved 1.13 Å)", "in the same DFT with SrRuO₃ ending in O, O at 0.3 Å, Sr₂Ru₂O₂ at 1.5 Å, O₂ at 2.8 Å (the cut goes through a plane of O₂, and leaves it partly filled, with O), which ranks 0.80 J/m² behind: electron barrier 3.56 eV, hole barrier 0.84 eV, dipole +0.74 eV and work of separation 0.78 J/m², with a bare work function of 4.98 eV for SrRuO₃ and O–Sr nearest across (its joined cell's furthest atom, of Sr, moved 0.31 Å)"], "bonding": "shortest distance across 2.09 Å (Ru–N, the film's atom first); contacts within 1.17 times their covalent radii and 0.7 Å of both atoms' shortest: Ru–N 4.6 per nm² at 2.09 Å, O–Sr 13.7 per nm² at 2.48–2.75 Å, Sr–C 2.3 per nm² at 2.99 Å", "structure": {"cell_A": [[0.0, 5.533, 0.0], [-7.904, 0.0, 0.0], [0.0, 0.0, 44.8]], "symbols": "N Sr C N N Sr C N N Sr C N N Sr C N N Sr C N N Sr C N N Sr C N N Sr C N N Sr C N N Sr C N N Sr C N N Sr C N O O Sr O Ru Ru O Sr O O O O Sr O Ru Ru O Sr O O O O Sr O Ru Ru O Sr O O O O Sr O Ru Ru O Sr O O O O Sr O Ru Ru O Sr O O", "substrate_atoms": 48, "positions_from_the_learned_potential_A": [[-7.9, 2.3, 7.0], [-1.97, 3.84, 7.4], [-3.95, 1.14, 7.35], [-3.95, 5.49, 7.73], [-1.98, 3.76, 9.96], [-3.95, 5.4, 10.4], [-1.98, 2.62, 10.43], [-1.98, 1.5, 10.91], [-0.0, 5.19, 13.03], [-1.98, 1.3, 13.54], [-3.95, 4.07, 13.54], [-3.95, 2.94, 14.04], [-1.98, 1.07, 16.15], [-3.95, 2.71, 16.65], [-1.98, 5.48, 16.65], [-1.98, 4.35, 17.16], [-7.9, 2.49, 19.27], [-1.98, 4.18, 19.75], [-3.95, 1.4, 19.84], [-3.97, 0.31, 20.41], [-1.68, 3.68, 22.22], [-4.89, 0.56, 22.88], [-2.31, 2.99, 23.0], [-2.92, 2.24, 23.76], [-3.95, 2.3, 7.0], [-5.93, 3.84, 7.4], [-7.9, 1.14, 7.35], [-7.9, 5.49, 7.73], [-5.93, 3.76, 9.96], [-7.9, 5.4, 10.4], [-5.93, 2.62, 10.43], [-5.93, 1.5, 10.91], [-3.95, 5.19, 13.03], [-5.93, 1.3, 13.54], [0.0, 4.07, 13.54], [-7.9, 2.94, 14.04], [-5.93, 1.07, 16.15], [0.0, 2.71, 16.65], [-5.93, 5.48, 16.65], [-5.93, 4.35, 17.16], [-3.93, 2.49, 19.28], [-5.93, 4.14, 19.78], [-7.89, 1.42, 19.86], [-7.88, 0.34, 20.47], [-5.7, 3.39, 22.24], [-0.93, 0.53, 22.9], [-6.45, 2.89, 23.04], [-7.23, 2.33, 23.84], [-2.77, 2.69, 37.8], [-7.18, 2.69, 37.8], [-4.97, 3.93, 36.7], [-1.02, 0.84, 36.6], [-6.95, 1.14, 36.58], [-3.0, 1.14, 36.58], [-4.97, 1.45, 36.56], [-1.02, 3.89, 36.46], [-3.22, 5.13, 35.36], [-6.72, 5.13, 35.36], [-2.77, 2.37, 35.04], [-7.18, 2.37, 35.04], [-4.97, 1.13, 33.94], [-1.02, 4.22, 33.84], [-6.95, 3.91, 33.82], [-3.0, 3.91, 33.82], [-4.97, 3.61, 33.8], [-1.02, 1.16, 33.69], [-3.22, 5.45, 32.6], [-6.72, 5.45, 32.6], [-2.77, 2.69, 32.27], [-7.18, 2.69, 32.27], [-4.97, 3.93, 31.18], [-1.02, 0.84, 31.07], [-6.95, 1.14, 31.05], [-3.0, 1.14, 31.05], [-4.97, 1.45, 31.03], [-1.02, 3.89, 30.93], [-3.22, 5.13, 29.83], [-6.72, 5.13, 29.83], [-2.77, 2.37, 29.51], [-7.18, 2.37, 29.51], [-4.97, 1.13, 28.41], [-1.02, 4.22, 28.31], [-6.95, 3.91, 28.29], [-3.0, 3.91, 28.29], [-4.97, 3.61, 28.27], [-1.02, 1.16, 28.16], [-3.22, 5.45, 27.07], [-6.72, 5.45, 27.07], [-2.77, 2.69, 26.74], [-7.18, 2.69, 26.74], [-4.97, 3.93, 25.65], [-1.02, 0.84, 25.54], [-6.95, 1.14, 25.52], [-3.0, 1.14, 25.52], [-4.97, 1.45, 25.5], [-1.02, 3.89, 25.4], [-3.22, 5.13, 24.3], [-6.72, 5.13, 24.3]], "relaxed_positions_A": [[-7.9, 2.3, 7.0], [-1.97, 3.84, 7.4], [-3.95, 1.14, 7.35], [-3.95, 5.49, 7.73], [-1.98, 3.76, 9.96], [-3.95, 5.4, 10.4], [-1.98, 2.62, 10.43], [-1.98, 1.5, 10.91], [0.0, 5.19, 13.03], [-1.98, 1.3, 13.54], [-3.95, 4.07, 13.54], [-3.95, 2.94, 14.04], [-1.98, 1.07, 16.15], [-3.95, 2.71, 16.65], [-1.98, 5.48, 16.65], [-1.98, 4.35, 17.16], [-7.9, 2.49, 19.24], [-1.98, 4.18, 19.76], [-3.95, 1.4, 19.83], [-3.98, 0.31, 20.41], [-1.71, 3.65, 22.19], [-4.89, 0.53, 22.9], [-2.35, 2.97, 22.97], [-2.96, 2.21, 23.73], [-3.95, 2.3, 7.0], [-5.93, 3.84, 7.4], [-7.9, 1.14, 7.35], [-7.9, 5.49, 7.73], [-5.93, 3.76, 9.96], [-7.9, 5.4, 10.4], [-5.93, 2.62, 10.43], [-5.93, 1.5, 10.91], [-3.95, 5.19, 13.03], [-5.93, 1.3, 13.54], [0.0, 4.07, 13.54], [-7.9, 2.94, 14.04], [-5.93, 1.07, 16.15], [0.0, 2.71, 16.65], [-5.93, 5.48, 16.65], [-5.93, 4.35, 17.16], [-3.93, 2.49, 19.25], [-5.94, 4.13, 19.8], [-7.89, 1.41, 19.84], [-7.88, 0.33, 20.44], [-5.68, 3.43, 22.24], [-0.96, 0.52, 22.91], [-6.45, 2.92, 23.04], [-7.21, 2.35, 23.84], [-2.77, 2.7, 37.81], [-7.17, 2.7, 37.81], [-4.97, 3.94, 36.71], [-1.02, 0.85, 36.61], [-6.95, 1.16, 36.59], [-2.99, 1.16, 36.59], [-4.97, 1.46, 36.57], [-1.02, 3.91, 36.47], [-3.22, 5.15, 35.37], [-6.72, 5.15, 35.37], [-2.77, 2.38, 35.05], [-7.17, 2.38, 35.05], [-4.97, 1.14, 33.95], [-1.02, 4.23, 33.85], [-6.95, 3.93, 33.83], [-2.99, 3.93, 33.83], [-4.97, 3.62, 33.81], [-1.02, 1.18, 33.7], [-3.22, 5.47, 32.61], [-6.72, 5.47, 32.61], [-2.77, 2.7, 32.28], [-7.17, 2.7, 32.28], [-4.97, 3.94, 31.18], [-1.02, 0.85, 31.08], [-6.95, 1.16, 31.06], [-2.99, 1.16, 31.06], [-4.97, 1.46, 31.04], [-1.02, 3.91, 30.94], [-3.2, 5.12, 29.87], [-6.73, 5.13, 29.86], [-2.78, 2.36, 29.49], [-7.16, 2.36, 29.5], [-4.98, 1.13, 28.44], [-1.01, 4.18, 28.26], [-6.94, 3.91, 28.28], [-2.99, 3.92, 28.28], [-4.97, 3.65, 28.28], [-1.02, 1.16, 28.17], [-3.22, 5.51, 27.12], [-6.71, 5.47, 27.08], [-2.83, 2.73, 26.7], [-7.11, 2.7, 26.74], [-4.96, 3.92, 25.67], [-1.02, 0.89, 25.55], [-6.94, 1.12, 25.51], [-3.01, 1.11, 25.51], [-4.98, 1.36, 25.44], [-0.99, 3.86, 25.48], [-3.11, 5.11, 24.34], [-6.86, 5.18, 24.28]], "largest_force_eV_per_A": 0.047}, "notes_on_the_results": {"warnings": ["The joined cell has rearranged, moving an atom of N in SrCN₂ by 1.5 Å, and another search could end elsewhere."]}, "run_times": ["structure search with the learned potential PET-MAD and D3 (98 atoms): 300 s on 16 vCPUs (AMD EPYC).", "r²SCAN+rVV10 potentials and edges of a bulk crystal in our DFT code (4 atoms): 8 s on 16 vCPUs (AMD EPYC).", "HSE06 band edges of a bulk crystal in our DFT code (4 atoms): 6 s on 16 vCPUs (AMD EPYC).", "r²SCAN+rVV10 relaxation of a slab in our DFT code, 10 runs (48 to 98 atoms): 50 to 2,694 s each on 16 vCPUs (AMD EPYC, Intel Xeon).", "r²SCAN+rVV10 single point of a slab in our DFT code, 7 runs (48 to 98 atoms): 33 to 564 s each on 16 vCPUs (AMD EPYC, Intel Xeon)."]}